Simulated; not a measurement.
{"series": "Pairs of Hf on a site of Al with a defect on a site of Al in α-Al2O3, at the charge +1", "what_changes": "the partner", "about": "These values are gathered from the members' own records, and the series may have further members that aren't given here. A pair of members is compared in the methods that have both. The methods disagree on it if two put it in opposite orders, each by more than any stated margin, and it's otherwise too close to tell if one is within that margin. Signs are counted likewise. A percentage is null where the mean size is within the margin. Agreement between methods doesn't show that they're right.", "quantities": [{"quantity": "the relaxation volume with the Fermi level tied to the conduction band's edge, in Å³", "methods_and_checks": ["Plane-wave PAW DFT, from supercells' stresses, with each method on its own lattice. Against measurements, and as a share of their mean size, HSE06 missed the volumes of 12 dopants in Si, Ge, GaAs and diamond by 20% on average, the pressure shifts of 16 levels in Si, Ge, GaAs and InP by 19%, and the traceless dipoles of 6 defects in Si and diamond by 26%, with every clear sign right. Most of those levels' shifts are largely the band's own. No other host was checked, and so no oxide or nitride."], "members": [{"member": "Ca on a site of Al", "HSE06": 31.1, "DD-r²SCAN": 30.7, "r²SCAN": 30.7}, {"member": "Ga on a site of Al", "HSE06": 21.5, "DD-r²SCAN": 21.0, "r²SCAN": 21.2}, {"member": "Hf on a site of Al", "HSE06": 29.4, "DD-r²SCAN": 29.2, "r²SCAN": 29.1}, {"member": "La on a site of Al", "HSE06": 36.6, "DD-r²SCAN": 36.5, "r²SCAN": 36.7}, {"member": "Mg on a site of Al", "HSE06": 23.5, "DD-r²SCAN": 23.4, "HSEsol": 22.7}, {"member": "Y on a site of Al", "HSE06": 31.3, "DD-r²SCAN": 31.0, "r²SCAN": 31.1}, {"member": "Zn on a site of Al", "HSE06": 23.2, "DD-r²SCAN": 23.8, "r²SCAN": 22.7}, {"member": "Zr on a site of Al", "HSE06": 29.9, "DD-r²SCAN": 29.8, "r²SCAN": 29.8}], "agreement": {"margin": 0.7, "all methods": {"on_each_member's_sign": {"agree": 8, "disagree": 0}, "on_each_pair's_order": {"agree": 25, "disagree": 0, "too_close_to_tell": 3}}, "DD-r²SCAN against HSE06": {"on_each_member's_sign": {"agree": 8, "disagree": 0}, "on_each_pair's_order": {"agree": 25, "disagree": 0, "too_close_to_tell": 3}, "mean_difference": -0.138, "mean_absolute_difference_as_percent_of_the_mean_size": 1.0, "mean_absolute_difference_in_changes_between_members_as_percent_of_their_mean_size": 5.8}, "r²SCAN against HSE06": {"on_each_member's_sign": {"agree": 7, "disagree": 0}, "on_each_pair's_order": {"agree": 19, "disagree": 0, "too_close_to_tell": 2}, "mean_difference": -0.243, "mean_absolute_difference_as_percent_of_the_mean_size": 0.9, "mean_absolute_difference_in_changes_between_members_as_percent_of_their_mean_size": 4.0}}}]}